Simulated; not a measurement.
{"property": "ideal shear strength", "host": "Ni2Al3", "host_structure": "D5₁₃", "load": "shear on (1 1 -2 0) along [0 0 0 1]", "series": ["Ideal strengths of D5₁₃ Ni2Al3", "The ideal strength of D5₁₃ crystals in shear on (1 1 -2 0) along [0 0 0 1]"], "definition": "The crystal's (1 1 -2 0) planes, whose normal is z, are sheared evenly towards [0 0 0 1], which is x, with its atoms and the other five stresses relaxed. The ideal strength is the first peak of the true stress against the engineering strain, along a path that keeps the cell's periodicity and the symmetry that the load leaves. It is an upper bound for a crystal with no defects, and real ones usually fail far below it.", "method": "r²SCAN, PBEsol and RPBE each relaxed the crystal and followed its own path, in VASP 6.6.1 (a patched build), in a cell of 5 atoms with 1,152 k-points and Methfessel–Paxton smearing of 0.2 eV. All values are from plane waves to 600 eV and the PAW datasets Ni_sv_GW and Al. Stresses were corrected for the basis's Pulay stress. An optimiser of ours relaxed whatever the load's symmetry leaves free, until what was left should change the stress by about 1% or 0.02 GPa, though a point, even the peak, can be some 6% high where the crystal is about to give way. The highest point was then nudged, within that symmetry, and relaxed again more tightly. A fall of under 2% or 0.12 GPa isn't counted as a peak. The peak is the highest calculated point, so its strain can be off by half a step, and its stress can be about 2% low. The runs had no spin, and at the highest stress a start from parallel moments found no lower state. r²SCAN's path was tested near its highest stress, and further back if it was unstable there. The test took the phonons by finite displacements (Phonopy), at the 4 wavevectors of a supercell of 20 atoms with 144 k-points, and long waves in every direction from the elastic constants under that stress. It misses instabilities at other wavevectors, and any that has healed by that strain. Wavevectors are in the conventional cell's reciprocal vectors. There is no spin–orbit coupling, zero-point motion or temperature.", "known_errors": "On the cases calculated so far, the main method missed its check against published measurements, most of them taken from abstracts or at second hand: a crystal's lowest limit in shear differed from the stress at an indenter's first pop-in by 38% (1.9 GPa) at the median of 22 crystals, and was the higher in 12, and the order was right in 83% of the pairs whose measurements differ by over 30%. In a sample of cases, a finer k-mesh with less smearing moved most peaks by under 1%, but several metals' by up to 7%. Where a curve pauses, the mesh can also decide whether that pause counts as the first peak, and so change the value severalfold. Single points in a second code, our DFT code, on the same structures gave most peak stresses within 2%, and all over 1 GPa within 6%. A metal's first slope is less certain than its peak. ", "peak_stress_GPa": {"r2SCAN": 14.4, "PBEsol": 13.3, "RPBE": 11.6}, "agreement": "The methods span 2.8 GPa, or 21% of their mean size.", "strain_at_the_peak_percent": {"r2SCAN": 19.2, "PBEsol": 19.3, "RPBE": 19.2}, "how_the_path_ends": {"r2SCAN, PBEsol and RPBE": "The stress passes through a smooth peak."}, "earlier_instability": "In r²SCAN no tested phonon or long wave is clearly unstable at a strain of 17.5%, where the stress is 97% of its highest.", "peak_stress_over_modulus_under_this_load_r2SCAN": 0.139, "unstrained_crystal": {"space_group": "P-3m1 (164)", "conventional_cell_to_which_the_indices_refer": {"r2SCAN": {"a_ang": 4.002, "c_ang": 4.86, "gamma": 120.0}, "PBEsol": {"a_ang": 4.004, "c_ang": 4.864, "gamma": 120.0}, "RPBE": {"a_ang": 4.072, "c_ang": 4.942, "gamma": 120.0}}, "modulus_under_this_load_from_the_elastic_constants_r2SCAN_GPa": 103, "the_same_from_a_parabola_through_the_path's_first_three_points_r2SCAN_GPa": 104, "structure_r2SCAN": {"cell_ang": [[0.0, 3.466, 2.001], [0.0, -3.466, 2.001], [4.86, 0.0, 0.0]], "atoms_ang": ["Ni 0.710 -1.155 2.001", "Ni 4.150 1.155 2.001", "Al 0.000 0.000 0.000", "Al 3.151 -1.155 2.001", "Al 1.709 1.155 2.001"]}}, "path_r2SCAN": {"columns": ["strain_percent", "stress_GPa", "energy_meV_per_atom", "volume_change_percent", "strain_along_z_percent", "the_Al–Al_bond_that_stretches_most_ang"], "rows": ["0.0 | 0.0 | 0.0 | 0.0 | 0.0 | 2.723", "1.4 | 1.45 | 0.9 | 0.0 | 0.0 | 2.741", "3.5 | 3.56 | 5.3 | 0.1 | 0.1 | 2.769", "7.0 | 6.87 | 20.8 | 0.3 | 0.3 | 2.82", "10.5 | 9.87 | 45.6 | 0.6 | 0.7 | 2.876", "14.0 | 12.3 | 78.6 | 1.0 | 1.2 | 2.939", "17.5 | 14.0 | 118.1 | 1.5 | 1.8 | 3.014", "19.2 | 14.4 | 139.7 | 1.7 | 1.9 | 3.08", "21.0 | 14.1 | 161.9 | 1.7 | 1.8 | 3.199"]}, "tests_of_stability_r2SCAN": {"columns": ["strain_percent", "lowest_phonon", "stiffness_of_the_softest_long_wave_GPa"], "rows": ["17.5 | 3.12 THz at q = (0.5, 0, 0) | 33.7"]}, "path_PBEsol_strain_percent_and_stress_GPa": "0.0 0.0; 1.4 1.35; 3.5 3.32; 7.0 6.4; 10.5 9.18; 14.0 11.4; 17.5 13.0; 18.4 13.2; 19.3 13.3; 19.7 13.3; 20.4 13.0; 21.0 12.5", "path_RPBE_strain_percent_and_stress_GPa": "0.0 0.0; 1.4 1.19; 3.5 2.94; 7.0 5.7; 10.5 8.13; 14.0 10.1; 17.5 11.4; 19.2 11.6; 20.1 11.4; 21.0 9.41", "at_the_highest_stress_r2SCAN": {"space_group": "P-1 (2)", "stresses_xx_yy_zz_yz_xz_xy_GPa_tension_positive": [-0.01, 0.01, -0.01, 0.0, 14.4, 0.0], "bonds_in_the_cell_with_their_lengths_unstrained_and_here_ang": ["1 Al–Al: 2.72 to 3.08", "2 Ni–Al: 2.52 to 2.73", "2 Al–Al: 2.87 to 3.08", "1 Ni–Ni: 2.71 to 2.90", "2 Ni–Al: 2.42 to 2.56", "2 Ni–Al: 2.42 to 2.45", "2 Al–Al: 2.87 to 2.88", "7 more sets", "2 Ni–Al: 2.52 to 2.43", "2 Al–Al: 2.87 to 2.72", "1 Al–Al: 2.72 to 2.57"], "structure": {"cell_ang": [[0.448, 3.474, 2.039], [0.323, -3.531, 2.039], [4.798, 0.0, 0.0]], "atoms_ang": ["Ni 1.062 -1.192 2.000", "Ni 4.507 1.135 2.078", "Al 0.000 0.000 0.000", "Al 3.491 -1.158 2.086", "Al 2.077 1.101 1.992"]}}, "run_times": ["r²SCAN relaxation of the crystal, in VASP (5 atoms): 418 s on 32 vCPUs (AMD EPYC).", "r²SCAN relaxations along the path, in VASP, 2 runs (5 atoms): 1,314 to 1,393 s each on 32 vCPUs (AMD EPYC).", "r²SCAN single point at the peak, and a trial of moments, in VASP (5 atoms): 518 s on 32 vCPUs (AMD EPYC).", "r²SCAN phonons and stiffness of the unstrained crystal, in VASP (30 atoms): 4,921 s on 32 vCPUs (AMD EPYC).", "r²SCAN phonons and stiffness of the strained crystal, in VASP (20 atoms): 11,916 s on 32 vCPUs (AMD EPYC).", "PBEsol relaxation of the crystal, in VASP (5 atoms): 74 s on 32 vCPUs (AMD EPYC).", "PBEsol relaxations along the path, in VASP, 2 runs (5 atoms): 537 to 1,211 s each on 32 vCPUs (AMD EPYC).", "RPBE relaxation of the crystal, in VASP (5 atoms): 88 s on 32 vCPUs (AMD EPYC).", "RPBE relaxations along the path, in VASP, 2 runs (5 atoms): 430 to 1,226 s each on 32 vCPUs (AMD EPYC)."]}